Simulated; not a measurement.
{"formula": "YMg3Pt12", "space_group": "P4/mmm", "property": "Bader charges", "method": {"name": "r²SCAN, with Bader's analysis of the density", "program": "our DFT code", "known_error": "In our tests on over 100 crystals, our DFT code's and VASP's mean charges of an element differed by 0.01 e in the median, and by about 0.3 e at most, in perchlorates, where our DFT code's match a calculation with all the electrons."}, "notes": ["Sites are numbered by element in the order of the structure's list, and are given only where an element's atoms differ by 0.05 e or more.", "A Bader charge is not an oxidation state: in a salt it's usually smaller, and in an alloy it also counts how the atoms share the space.", "Our own script averages the atoms' charges, and gives any maximum of the density on a bond between two like atoms of a non-metal or metalloid to those atoms.", "Electrons between the atoms, as in an electride, count as an atom's unless the density has a maximum there.", "The values leave out spin–orbit coupling."], "values": {"mean_charges_e": {"Y": 1.78, "Mg": 1.66, "Pt": -0.56}, "charges_of_unlike_sites_e": {"Pt1": -0.65, "Pt2": -0.53, "Pt3": -0.52, "Pt4": -0.57, "Pt5": -0.57}, "mean_basin_volumes_Å3": {"Y": 11.9, "Mg": 5.0, "Pt": 18.7}}, "structure": {"cell": {"a": 3.977, "c": 15.859}, "sites": [["Y", "1a", 0, 0, 0], ["Mg", "1b", 0, 0, 0.5], ["Mg", "2g", 0, 0, 0.2565], ["Pt", "1c", 0.5, 0.5, 0], ["Pt", "1d", 0.5, 0.5, 0.5], ["Pt", "2h", 0.5, 0.5, 0.2554], ["Pt", "4i", 0, 0.5, 0.1341], ["Pt", "4i", 0, 0.5, 0.3778]], "relaxed_in": "r²SCAN", "starting_structure": "a guess, made by putting other elements into another crystal's structure, and relaxing or resizing it with learned potentials"}, "ground_state": {"method": "r²SCAN", "program": "our DFT code", "energy_above_hull_meV_per_atom": 10, "magnetic_order": "none"}, "run_times": {"this_property": ["Our DFT code, r²SCAN single point with Bader charges (16 atoms, 864 k-points): 23 s on 16 vCPUs (AMD EPYC)."]}}